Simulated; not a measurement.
{"title": "Ordered monolayers of R–SH (R = pentafluorophenyl) on bare Al(111)", "method": "Plane-wave PAW DFT in VASP 6.6.1, at 0 K with no vibrations. rev-vdW-DF2 relaxed the structures, and r²SCAN+rVV10, optB88-vdW and BEEF-vdW are single points on those. The three vdW-DFs use VASP's recommended PAW datasets at 500 eV, and r²SCAN+rVV10 harder ones at 600 eV. The single points have real-space projectors, a dipole correction and on a metal a finer mesh of k-points than the relaxations. Smearing is Gaussian, of 0.15 eV on a metal and otherwise 0.03, and energies are extrapolated to none. At each density, rigid molecules with extended chains were packed from random starts, the learned potential PET-MAD-S with D3 relaxed and varied the best of those, and DFT relaxed the lowest few. The free molecule is the lowest of up to four conformers, with its chain extended.", "known_errors": "This kind of calculation missed our marks against measured monolayers, each of which was compared at its measured density, or else at the one with the lowest energy per molecule. For 33 layers the change of work function was off by 0.5 to 0.6 eV (69 to 87%, by the functional), mostly too negative, which is about as poor as guessing one value. Only 8 of those were measured from a clean face, and there rev-vdW-DF2 was off by 0.4 eV (56%). The tilts of 22 were off by 23° (109%), mostly too large. The thicknesses of 13 were off by 18%, and the densities of 18 by 19%, both mostly too small. The energies are unchecked. A second, harder search of 55 random layers found a packing over 0.1 eV lower for 3 of them, by up to 0.3 eV (16%). It moved their changes of work function, which depend strongly on the packing, by about 0.14 eV (12%) on average, and by up to 1.6 eV. Finer k-points moved 16 layers' energies by at most 0.02 eV (0.3% on average). The layer is a perfect crystal with at most three molecules in its cell, on a flat face. So small a cell can space the heads unevenly, which overstates a layer's crowding. A real layer has disordered chains, domains and pinholes, and may rebuild the face, as thiolates do on Cu, Ag and Au by binding adatoms. The search started from the stated form of the head, with acidic protons free to move, so another form may be lower. No barrier to forming the layer, or to its falling apart, was calculated. The energies leave out the entropy that a gas loses on binding, and any solvent, so they don't by themselves say which density forms. ", "face": {"name": "bare Al(111)", "made": "The slab was cut from the bulk crystal, with 4 atomic layers. The lowest 2 are held at the bulk's places. It keeps the lattice constants of r²SCAN+rVV10, and was relaxed again in each layer's own cell.", "known_error": "This slab is thin: in single points with six more planes, three layers bound 0.05 to 0.14 eV (3 to 4%) more weakly, and their changes of work function were up to 0.1 eV (8%) more negative."}, "molecule": {"formula": "C₆HF₅S", "smiles": "Sc1c(F)c(F)c(F)c(F)c1F", "R": "pentafluorophenyl"}, "equation": "R–SH → RS* + ½ H₂", "notation": "* marks what is on the face, and a negative energy is downhill from the clean face and the gas. A tilt is from the face's normal, and the thickness runs from the clean face's highest atom to each molecule's highest, both other than H, and is averaged over the cell's molecules. The change of work function is that of the vacuum level over the face, against that under the slab.", "layers": [{"molecules_per_nm²": 4.15, "area_per_molecule_Å²": 24.1, "molecules_in_the_cell": 2, "k_points": "4×9", "energy_of_the_equation_per_molecule_eV": {"rev-vdW-DF2": -1.32, "r²SCAN+rVV10": -1.38, "optB88-vdW": -1.54, "BEEF-vdW": -1.15}, "energy_per_area_in_rev-vdW-DF2_eV_per_nm²": -5.5, "change_of_work_function_eV": {"rev-vdW-DF2": 1.08, "r²SCAN+rVV10": 0.95, "optB88-vdW": 1.17, "BEEF-vdW": 1.2}, "work_function_of_the_clean_slab_eV": {"rev-vdW-DF2": 4.23, "r²SCAN+rVV10": 4.15, "optB88-vdW": 4.21, "BEEF-vdW": 4.27}, "tilt_of_each_tail_degrees": [13, 19], "thickness_Å": 7.6, "each_molecule's_bonds_to_the_face_Å": ["S–Al 2.46, S–Al 2.64, S–Al 2.70", "S–Al 2.43, S–Al 2.48"], "packings_relaxed_with_the_potential": 65, "DFT's_other_packings_above_it_eV_per_molecule": [0.01, 0.08]}, {"molecules_per_nm²": 3.63, "area_per_molecule_Å²": 27.6, "molecules_in_the_cell": 2, "k_points": "4×8", "energy_of_the_equation_per_molecule_eV": {"rev-vdW-DF2": -1.43, "r²SCAN+rVV10": -1.5, "optB88-vdW": -1.66, "BEEF-vdW": -1.28}, "energy_per_area_in_rev-vdW-DF2_eV_per_nm²": -5.2, "change_of_work_function_eV": {"rev-vdW-DF2": 0.88, "r²SCAN+rVV10": 0.78, "optB88-vdW": 0.95, "BEEF-vdW": 0.99}, "work_function_of_the_clean_slab_eV": {"rev-vdW-DF2": 4.27, "r²SCAN+rVV10": 4.19, "optB88-vdW": 4.24, "BEEF-vdW": 4.3}, "tilt_of_each_tail_degrees": [35, 36], "thickness_Å": 6.8, "each_molecule's_bonds_to_the_face_Å": ["S–Al 2.44, S–Al 2.49", "S–Al 2.44, S–Al 2.50"], "packings_relaxed_with_the_potential": 70, "DFT's_other_packings_above_it_eV_per_molecule": [0.04, 0.09]}, {"molecules_per_nm²": 2.9, "area_per_molecule_Å²": 34.4, "molecules_in_the_cell": 1, "k_points": "6×9", "energy_of_the_equation_per_molecule_eV": {"rev-vdW-DF2": -1.51, "r²SCAN+rVV10": -1.46, "optB88-vdW": -1.71, "BEEF-vdW": -1.34}, "energy_per_area_in_rev-vdW-DF2_eV_per_nm²": -4.4, "change_of_work_function_eV": {"rev-vdW-DF2": 0.63, "r²SCAN+rVV10": 0.54, "optB88-vdW": 0.7, "BEEF-vdW": 0.73}, "work_function_of_the_clean_slab_eV": {"rev-vdW-DF2": 4.22, "r²SCAN+rVV10": 4.14, "optB88-vdW": 4.2, "BEEF-vdW": 4.25}, "tilt_of_each_tail_degrees": [46], "thickness_Å": 6.2, "each_molecule's_bonds_to_the_face_Å": ["S–Al 2.48, S–Al 2.48"], "packings_relaxed_with_the_potential": 51, "DFT's_other_packings_above_it_eV_per_molecule": [0.11, 0.14]}], "between_the_densities": {"molecules_per_nm²_with_the_lowest_energy_per_molecule": {"rev-vdW-DF2": 2.9, "r²SCAN+rVV10": 3.63, "optB88-vdW": 2.9, "BEEF-vdW": 2.9}, "one_density_is_within_0.05_eV_of_the_lowest_in_every_method": true, "energy_of_each_added_molecule_eV": {"from 2.90 to 3.63 per nm²": {"rev-vdW-DF2": -1.1, "r²SCAN+rVV10": -1.6, "optB88-vdW": -1.4, "BEEF-vdW": -1.0}, "from 3.63 to 4.15 per nm²": {"rev-vdW-DF2": -0.5, "r²SCAN+rVV10": -0.6, "optB88-vdW": -0.7, "BEEF-vdW": -0.3}}, "note": "An added molecule's energy is a small difference between two layers, which magnifies their errors several times."}, "structure_of_one_layer": {"molecules_per_nm²": 3.63, "cell_Å": [[-11.281, 0.0, 0.0], [0.0, -4.885, 0.0], [0.0, 0.0, 30.0]], "atoms_Å": ["Al -2.82 -3.26 1.00 held", "Al -1.41 -4.07 3.30 held", "Al -0.00 0.06 5.64", "Al -9.87 -0.77 7.85", "Al 0.00 -3.26 1.00 held", "Al -9.87 -4.07 3.30 held", "Al -8.45 0.06 5.65", "Al -7.04 -0.75 7.99", "Al -1.41 -0.81 1.00 held", "Al 0.00 -1.63 3.30 held", "Al -9.87 -2.45 5.71", "Al -8.42 -3.19 8.15", "Al -8.46 -3.26 1.00 held", "Al -7.05 -4.07 3.30 held", "Al -5.64 0.06 5.64", "Al -4.23 -0.77 7.85", "Al -9.87 -0.81 1.00 held", "Al -8.46 -1.63 3.30 held", "Al -7.05 -2.42 5.66", "Al -5.65 -3.17 8.16", "Al -5.64 -3.26 1.00 held", "Al -4.23 -4.07 3.30 held", "Al -2.81 0.06 5.65", "Al -1.40 -0.75 7.99", "Al -7.05 -0.81 1.00 held", "Al -5.64 -1.63 3.30 held", "Al -4.23 -2.45 5.71", "Al -2.78 -3.19 8.15", "Al -4.23 -0.81 1.00 held", "Al -2.82 -1.63 3.30 held", "Al -1.41 -2.42 5.66", "Al -0.01 -3.17 8.16", "S -9.81 -3.63 10.10", "C -9.50 -2.53 11.47", "C -10.38 -1.54 11.90", "F -11.54 -1.32 11.22", "C -10.13 -0.77 13.03", "F -10.99 0.19 13.42", "C -8.97 -0.99 13.77", "F -8.71 -0.23 14.85", "C -8.07 -1.98 13.38", "F -6.95 -2.21 14.10", "C -8.34 -2.73 12.24", "F -7.46 -3.69 11.87", "S -4.16 -3.63 10.11", "C -3.85 -2.53 11.48", "C -2.69 -2.73 12.24", "F -1.81 -3.69 11.87", "C -2.42 -1.98 13.38", "F -1.30 -2.20 14.09", "C -3.32 -0.98 13.77", "F -3.05 -0.22 14.85", "C -4.48 -0.77 13.03", "F -5.35 0.19 13.43", "C -4.74 -1.54 11.91", "F -5.90 -1.32 11.23"]}, "run_times": ["rev-vdW-DF2 relaxation of a molecule in VASP, with the learned potential PET-MAD-S choosing the steps (13 atoms): 239 s on 32 vCPUs (AMD EPYC).", "single points of a molecule in VASP, in rev-vdW-DF2, optB88-vdW, BEEF-vdW (13 atoms): 351 s on 32 vCPUs (AMD EPYC).", "single points of a molecule in VASP, in r²SCAN+rVV10 (13 atoms): 213 s on 32 vCPUs (AMD EPYC).", "rev-vdW-DF2 relaxation of a molecule in VASP, with the learned potential PET-MAD-S choosing the steps (2 atoms): 160 s on 8 vCPUs (AMD EPYC).", "single points of a molecule in VASP, in rev-vdW-DF2, optB88-vdW, BEEF-vdW (2 atoms): 206 s on 8 vCPUs (AMD EPYC).", "single points of a molecule in VASP, in r²SCAN+rVV10 (2 atoms): 183 s on 8 vCPUs (AMD EPYC).", "search over packings with the learned potential PET-MAD-S and D3, 2 runs (52 to 56 atoms): 196 to 285 s each on 32 vCPUs (AMD EPYC, Intel Xeon).", "rev-vdW-DF2 relaxation in VASP, with the learned potential PET-MAD-S choosing the steps, 6 runs (52 to 56 atoms): 536 to 1,135 s each on 32 vCPUs (AMD EPYC, Intel Xeon).", "rev-vdW-DF2 relaxation in VASP, with the learned potential PET-MAD-S choosing the steps, 11 runs (20 to 32 atoms): 274 to 750 s each on 16 vCPUs (AMD EPYC, Intel Xeon).", "single points in VASP, in rev-vdW-DF2, optB88-vdW, BEEF-vdW, 4 runs (52 to 56 atoms): 953 to 1,645 s each on 32 vCPUs (AMD EPYC, Intel Xeon).", "single points in VASP, in r²SCAN+rVV10, 6 runs (20 to 56 atoms): 565 to 2,148 s each on 32 vCPUs (AMD EPYC, Intel Xeon).", "single points in VASP, in rev-vdW-DF2, with spin, 2 runs (52 to 56 atoms): 193 to 647 s each on 32 vCPUs (AMD EPYC, Intel Xeon).", "single points in VASP, in rev-vdW-DF2, optB88-vdW, BEEF-vdW, 6 runs (20 to 32 atoms): 559 to 1,075 s each on 16 vCPUs (AMD EPYC, Intel Xeon).", "search over packings with the learned potential PET-MAD-S and D3 (32 atoms): 113 s on 16 vCPUs (Intel Xeon).", "single points in VASP, in rev-vdW-DF2, with spin (32 atoms): 269 s on 16 vCPUs (AMD EPYC)."]}